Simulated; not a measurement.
{"reaction": "MoH2Cp2 + C6H5OH → MoH2(OC6H5)Cp + CpH", "site": "C6H5OH stands for a phenolic hydroxyl. The surface is an oxidised carbon mask, or a resist.", "what": "Exchange. It breaks Mo–C and H–O, and makes Mo–O and H–C.", "abbreviations": {"CpH": "cyclopentadiene, C5H6", "Cp": "cyclopentadienyl, C5H5"}, "about": "In area-selective deposition, unwanted growth often starts at a few sites or flaws of the surface that should stay bare. This is one first reaction at such a site, of a precursor, a fragment of one, an inhibitor, a co-reactant or a by-product. The second reactant is a small molecule that stands for one site of a surface, and its other groups only cap the bonds that would go on into the solid. It's free in the gas, so it lacks the solid's stiffness, crowding and neighbouring sites, and a cap that bends round and binds can set a value or a trend. Each molecule is taken as a monomer, though some dimerise, as many of Al's do. The entropies and rates are those of two free molecules, so they don't give a chance of sticking to a surface. The reaction was listed by rule, so the same pair may react faster in another way, and its molecules may never have been made. A complex may be held by a cap, and needn't be the lowest. Formulas show which atoms were joined at the start, and no multiple bonds.", "method": {"program": "PySCF 2.15.1, in Gaussian basis sets with density fitting. Elements beyond Kr have scalar-relativistic core potentials, and lighter ones no relativity.", "search": "The learned potential OrbMol-v2 searched each molecule's shapes, conformers and spins. It sought the path from random guesses with the bonds half made, and by drawing the free molecules together, and followed each saddle down on both sides. Isomers of one complex are taken to interconvert freely.", "structures": "The lowest few forms of each molecule and the lowest path's saddles were relaxed in ωB97X-D3(BJ), in def2-TZVP with def2-SVP on C and H. So were that path's intermediates, and the reactants' complex and the deepest one where the potential binds them by over 34 kJ/mol, in one whole spin. That functional also gave the harmonic vibrations (by finite differences), the dipoles, the Mayer bond orders and the Hirshfeld charges, whose free atoms are spherical, spin-restricted Hartree–Fock ones.", "energies": "Single points on those structures in def2-TZVPD, with no counterpoise correction. ωB97M-V is the main method, and each molecule has the spin that is lowest in it. Open shells are unrestricted, and so is a singlet saddle, pair's complex or molecule with a partly filled d shell, where ωB97X-D3(BJ) finds that lower. Those states were tested for stability only in that functional, from which the others start. The d⁰ molecules of Cr, Ru and Os were tested too, unless a doubt says otherwise, but are taken as open shells only where all four functionals prefer that by 8 kJ/mol or more, since exact exchange favours it. Other singlet molecules are restricted and untested. r²SCAN has no exact exchange, and usually puts barriers too low. Spin–orbit coupling is left out, but for the levels of free O, OH and halogen atoms, which are from separate first-order PBE0 runs in our DFT code.", "thermal_terms": "Ideal gases at 1 bar, of rigid rotors with unscaled harmonic vibrations, each in one conformer. The entropy of modes under about 100 cm⁻¹ is damped by Grimme's formula. All the methods share these terms.", "rates": "Transition-state theory from the free reactants over each saddle, with Eckart's tunnelling. That is in series with their meeting, as hard spheres 5 Å across, and with the products' parting, by detailed balance with such a meeting (or for a single product, with its falling apart at kT/h). They're forward rates, in the limit of high pressure, with any complex in a steady state. An error of 10 kJ/mol changes one eightfold at 300 °C. The shared entropies' error can be tenfold too, and isn't in the spread."}, "known_errors": ["Against measurements on small molecules, ωB97M-V missed three of our five marks. Its reaction enthalpies are off by 7 kJ/mol on average (8%) in 27 cases with no transition metal, which passed, and by 20 (24%) in 14 with one, which missed. Its 16 rates of abstraction are off threefold on average, which passed. Its 12 other rates are off twentyfold, and their changes between like cases by 106%, which missed. The worst are its only two of transition metals: Ti(NMe2)4 with NH3 is ten million times too slow, for no known reason, and Fe(CO)4 with H2, which changes spin, 20,000 times too fast. Its 20 activation energies are off by 7 kJ/mol (42%), which missed. In that order CCSD(T), which lacks that Ti case, is off by 6%, 16%, elevenfold, eightfold and 21%. Four more cases have no calculated rate. Nearly all the rates are of silanes and germanes, and none is of Mo, W, Ru, Rh or Ir, nor of an exchange between centres, a silylation, an addition to an oxo or a transfer of O.", "In 47 random cases with a rate, most of them small, a separate search from other random starts gave one over ten times higher in 1 (2%), by 300,000 times, and over ten times lower in 2.", "DFT refines only the potential's lowest saddle for a stage, unless that fails. ", "No site's model was checked against a measurement on a surface. So a small difference between two sites may be chance."], "molecules": {"MoH2Cp2": {"spin": "singlet", "reacting_bonds": ["Mo–C 2.22 Å, order 0.54; summed over that group's 5 donor atoms, 2.41"], "charges_e": ["Mo +0.35"], "dipole_D": 1.38, "symmetry_number": 2}, "C6H5OH": {"spin": "singlet", "reacting_bonds": ["H–O 0.96 Å, order 0.96"], "dipole_D": 1.35, "symmetry_number": 1}, "MoH2(OC6H5)Cp": {"spin": "singlet", "reacting_bonds": ["Mo–O 1.85 Å, order 0.86"], "charges_e": ["Mo +0.47"], "dipole_D": 1.85, "symmetry_number": 1}, "CpH": {"spin": "singlet", "reacting_bonds": ["H–C 1.11 Å, order 0.92"], "dipole_D": 0.49, "symmetry_number": 2}}, "of_which_zero_point_kJ_mol": -8.2, "reaction_entropy_at_298_K_J_mol_K": 32.0, "paths": [{"whole_spin": "singlet", "tries": 184, "path": "The lowest found. A lower one may exist.", "stages": [{"saddle_between": "the reactants' complex and the products' complex, by descents in DFT", "imaginary_mode_cm-1": "1324i", "enthalpy_over_the_free_reactants_at_298_K_kJ_mol": {"ωB97M-V": 169.4, "PW6B95-D3(BJ)": 167.0, "PBE0-D3(BJ)": 152.1, "r²SCAN-D4": 129.9, "range": "39.5 kJ/mol, 26% of their mean size", "signs": "agree"}, "of_which_zero_point_kJ_mol": -9.5, "entropy_at_298_K_J_mol_K": -181.0, "parting": ["Mo–C 2.17 Å, order 0.63; summed over that group's 5 donor atoms, 1.94", "H–O 1.23 Å, order 0.38"], "forming": ["Mo–O 2.14 Å, order 0.35", "H–C 1.36 Å, order 0.53"], "charge_on_the_first_reactants_atoms_e": 0.12, "structure_Å": "Mo 0.00 0.00 0.00; C -0.95 -2.25 -0.29; H -2.00 -2.33 0.00; C 0.08 -3.02 0.26; H -0.04 -3.72 1.09; C 1.32 -2.70 -0.36; H 2.15 -3.41 -0.47; C 0.96 -1.66 -1.37; H 1.65 -1.34 -2.15; C -0.46 -1.54 -1.46; H -1.07 -1.24 -2.31; C 1.31 1.46 -1.10; H 2.24 1.13 -1.56; C 1.17 1.96 0.23; H 1.97 2.03 0.97; C -0.20 2.26 0.44; H -0.63 2.65 1.36; C -0.92 1.97 -0.76; H -1.98 2.14 -0.93; C 0.01 1.47 -1.71; H -0.22 1.18 -2.74; H -1.65 0.05 -0.13; H -0.76 0.14 1.50; O 1.58 -0.79 1.20; H 1.71 -1.88 0.65; C 1.91 -0.72 2.52; C 1.37 0.25 3.37; H 0.63 0.95 2.98; C 1.76 0.31 4.71; H 1.33 1.07 5.36; C 2.68 -0.61 5.22; H 2.98 -0.56 6.27; C 3.22 -1.58 4.37; H 3.94 -2.30 4.76; C 2.84 -1.64 3.03; H 3.27 -2.39 2.36"}], "lowest_complexes_found": [{"what": "the reactants' complex", "enthalpy_over_the_free_reactants_at_298_K_kJ_mol": {"ωB97M-V": -37.3, "PW6B95-D3(BJ)": -35.4, "PBE0-D3(BJ)": -38.6, "r²SCAN-D4": -36.7, "range": "3.2 kJ/mol, 9% of their mean size", "signs": "agree"}, "entropy_at_298_K_J_mol_K": -157.4, "parting": ["Mo–C 2.23 Å, order 0.55; summed over that group's 5 donor atoms, 2.46", "H–O 0.98 Å, order 0.91"], "forming": ["Mo–O 3.62 Å, order 0.00", "H–C 2.70 Å, order 0.00"], "charge_on_the_first_reactants_atoms_e": 0.09}]}], "rates": {"°C": [100, 200, 300, 400], "log10_rate_constant_cm3_per_molecule_and_s": {"ωB97M-V": [-39.2, -34.3, -31.0, -28.7], "PW6B95-D3(BJ)": [-38.9, -34.0, -30.8, -28.5], "PBE0-D3(BJ)": [-37.1, -32.6, -29.6, -27.5], "r²SCAN-D4": [-34.1, -30.2, -27.6, -25.8], "range": [5.1, 4.1, 3.4, 2.9]}, "ωB97M-V_log10_chance_per_collision": [-29.6, -24.8, -21.5, -19.3], "ωB97M-V_limited_at_300_°C_by": "a saddle", "ωB97M-V_tunnelling_factor_at_the_highest_saddle": [3.1, 2.0, 1.6, 1.4]}, "doubts": ["Some of these results are doubtful; see the notes after them."], "notes_on_the_results": {"doubts": ["On the potential the singlet saddle's descent towards the reactants stops in a strained form, about 142 kJ/mol over them. The way between the two wasn't sought, so the barrier may be higher."]}, "run_times": ["search over shapes, conformers and spins, with the learned potential OrbMol-v2, 3 runs (11 to 23 atoms): 20 to 127 s each on 4 vCPUs (AMD EPYC, Intel Xeon).", "ωB97X-D3(BJ) relaxations and vibrations, and single points in four functionals, in PySCF, 2 runs (23 to 25 atoms): 2,501 to 7,431 s each on 8 vCPUs (AMD EPYC, Intel Xeon).", "ωB97X-D3(BJ) relaxations and vibrations, and single points in four functionals, in PySCF, 2 runs (11 to 13 atoms): 154 to 454 s each on 4 vCPUs (AMD EPYC, Intel Xeon).", "search over shapes, conformers and spins, with the learned potential OrbMol-v2 (25 atoms): 171 s on 16 vCPUs (AMD EPYC).", "search for a reaction's path, with the learned potential OrbMol-v2, 2 runs (36 atoms): 1,728 to 2,758 s each on 16 vCPUs (AMD EPYC, Intel Xeon).", "ωB97X-D3(BJ) saddle search and vibrations, and single points in four functionals, in PySCF (36 atoms): 16,790 s on 16 vCPUs (AMD EPYC).", "ωB97X-D3(BJ) relaxation of a complex, its vibrations, and single points in four functionals, in PySCF (36 atoms): 10,075 s on 16 vCPUs (AMD EPYC).", "ωB97X-D3(BJ) relaxations and vibrations, and single points in four functionals, in PySCF (25 atoms): 2,290 s on 16 vCPUs (Intel Xeon)."]}